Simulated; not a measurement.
{"formula": "La3RuC3", "space_group": "Cmcm", "property": "Bader charges", "method": {"name": "r²SCAN, with Bader's analysis of the density", "program": "our DFT code", "known_error": "In our tests on over 100 crystals, our DFT code's and VASP's mean charges of an element differed by 0.01 e in the median, and by about 0.3 e at most, in perchlorates, where our DFT code's match a calculation with all the electrons."}, "notes": ["Sites are numbered by element in the order of the structure's list, and are given only where an element's atoms differ by 0.05 e or more.", "A Bader charge is not an oxidation state: in a salt it's usually smaller, and in an alloy it also counts how the atoms share the space.", "Our own script averages the atoms' charges, and gives any maximum of the density on a bond between two like atoms of a non-metal or metalloid to those atoms.", "Electrons between the atoms, as in an electride, count as an atom's unless the density has a maximum there."], "structure": {"cell": {"a": 8.954, "b": 10.952, "c": 5.521}, "sites": [["La", "4c", 0, 0.1096, 0.25], ["La", "8g", 0.2065, 0.3787, 0.25], ["Ru", "4c", 0, 0.6986, 0.25], ["C", "4c", 0, 0.8768, 0.25], ["C", "8g", 0.1944, 0.6302, 0.25]], "relaxed_in": "r²SCAN", "starting_structure": "a guess, made by putting other elements into a known structure and scaling its cell"}, "values": {"mean_charges_e": {"La": 1.5, "Ru": 0.05, "C": -1.51}, "charges_of_unlike_sites_e": {"La1": 1.43, "La2": 1.53, "C1": -1.55, "C2": -1.5}, "mean_basin_volumes_Å3": {"La": 21.9, "Ru": 20.8, "C": 16.2}}, "ground_state": {"method": "r²SCAN", "program": "our DFT code", "energy_above_hull_meV_per_atom": 114, "magnetic_order": "none"}, "run_times": {"this_property": ["Our DFT code, r²SCAN single point with Bader charges (14 atoms, 336 k-points): 13 s on 16 vCPUs (AMD EPYC)."]}}